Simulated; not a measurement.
{"formula": "LiBi3O4At2", "space_group": "Amm2", "property": "Bader charges", "method": {"name": "r²SCAN, with Bader's analysis of the density", "program": "our DFT code", "known_error": "In our tests on over 100 crystals, our DFT code's and VASP's mean charges of an element differed by 0.01 e in the median, and by about 0.3 e at most, in perchlorates, where our DFT code's match a calculation with all the electrons."}, "notes": ["A Bader charge is not an oxidation state: in a salt it's usually smaller, and in an alloy it also counts how the atoms share the space.", "Our own script averages the atoms' charges, and gives any maximum of the density on a bond between two like atoms of a non-metal or metalloid to those atoms.", "The values leave out spin–orbit coupling.", "The remaining notes are on the crystal's structure and ground state.", "Nearly all the compounds of At from which the hull is built are copies of like elements' compounds, so a missing competing phase is likelier than usual.", "Spin–orbit coupling, left out unless a result names it, is strong in At. In our r²SCAN tests it raised four astatides' formation energies by 0.2 eV per At atom, lowered KAtF₄'s by as much, and narrowed the astatides' gaps by up to 0.9 eV.", "The ground state's two gaps alone don't show whether spin–orbit coupling has inverted the bands.", "The gap in r²SCAN is typically 20 to 30% too narrow, by our tests.", "With spin–orbit coupling a gap in r²SCAN is usually too narrow, unless the bands are inverted, so it needn't be nearer the real one than the gap without."], "structure": {"cell": {"a": 5.63, "b": 5.639, "c": 13.755}, "sites": [["Li", "2a", 0, 0, 0], ["Bi", "2a", 0, 0, 0.3775], ["Bi", "2b", 0.5, 0, 0.5401], ["Bi", "2b", 0.5, 0, 0.8797], ["O", "8f", 0.2539, 0.2453, 0.4585], ["At", "2a", 0, 0, 0.7183], ["At", "2b", 0.5, 0, 0.2076]], "relaxed_in": "r²SCAN", "starting_structure": "a guess, made by putting other elements into another crystal's structure, with its cell estimated from like compounds, by learned potentials and a fit to DFT's volumes"}, "values": {"mean_charges_e": {"Li": 0.92, "Bi": 1.79, "O": -1.28, "At": -0.58}, "mean_basin_volumes_Å3": {"Li": 3.9, "Bi": 20.6, "O": 15.1, "At": 46.1}}, "ground_state": {"method": "r²SCAN", "program": "our DFT code", "energy_above_hull_meV_per_atom": 0, "magnetic_order": "none"}, "run_times": {"this_property": ["Our DFT code, r²SCAN single point with Bader charges (10 atoms, 200 k-points): 48 s on 4 vCPUs (Intel Xeon)."]}}